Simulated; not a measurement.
{"formula": "V3Ni4P4", "space_group": "Pm", "property": "Bader charges", "method": {"name": "r²SCAN, with Bader's analysis of the density", "program": "our DFT code", "known_error": "In our tests on over 100 crystals, our DFT code's and VASP's mean charges of an element differed by 0.01 e in the median, and by about 0.3 e at most, in perchlorates, where our DFT code's match a calculation with all the electrons."}, "notes": ["Sites are numbered by element in the order of the structure's list, and are given only where an element's atoms differ by 0.05 e or more.", "A Bader charge is not an oxidation state: in a salt it's usually smaller, and in an alloy it also counts how the atoms share the space.", "Our own script averages the atoms' charges, and gives any maximum of the density on a bond between two like atoms of a non-metal or metalloid to those atoms.", "Electrons between the atoms, as in an electride, count as an atom's unless the density has a maximum there.", "The remaining notes are on the crystal's structure and ground state.", "r²SCAN can give a metal moments that are too large, or that the real one lacks, and can choose the wrong order."], "caution": "The crystal's structure or ground state is in some doubt; see the notes after the results.", "values": {"mean_charges_e": {"V": 1.22, "Ni": -0.05, "P": -0.86}, "charges_of_unlike_sites_e": {"Ni1": -0.03, "Ni2": -0.01, "Ni3": -0.08, "Ni4": -0.09, "P1": -0.78, "P2": -0.69, "P3": -0.88, "P4": -1.08}, "mean_basin_volumes_Å3": {"V": 9.4, "Ni": 10.9, "P": 16.0}}, "structure": {"cell": {"a": 5.786, "b": 3.508, "c": 6.698, "beta": 90.6}, "sites": [["V", "1a", 0, 0, 0], ["V", "1a", 0.4966, 0, 0.1457], ["V", "1b", 0.5608, 0.5, 0.4998], ["Ni", "1a", 0.3934, 0, 0.7623], ["Ni", "1a", 0.8895, 0, 0.3881], ["Ni", "1b", 0.1746, 0.5, 0.2647], ["Ni", "1b", 0.6676, 0.5, 0.8828], ["P", "1a", 0.271, 0, 0.4496], ["P", "1a", 0.7864, 0, 0.7012], ["P", "1b", 0.2796, 0.5, 0.9385], ["P", "1b", 0.7893, 0.5, 0.1989]], "relaxed_in": "r²SCAN", "starting_structure": "a guess, made by putting other elements into another crystal's structure, and relaxing or resizing it with learned potentials"}, "ground_state": {"method": "r²SCAN", "program": "our DFT code", "energy_above_hull_meV_per_atom": 5, "magnetic_order": "ferromagnetic", "kind_of_order_is_decided_in_this_method": false}, "notes_on_the_results": {"notes": ["The remaining notes are on the crystal's structure and ground state.", "The magnetic order is undecided, since the lowest states are too close to rank with confidence."]}, "run_times": {"this_property": ["Our DFT code, r²SCAN single point with Bader charges (11 atoms, 660 k-points, spin-polarised): 1.9 min on 16 vCPUs (AMD EPYC)."]}}